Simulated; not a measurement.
{"property": "local vibrational modes of a defect", "host": "β-Si₃N₄", "formula": "Si3N4", "defect": "O on a site of N paired with P on a site of Si", "symbol": "O_N–P_Si", "charge": "0", "space_group_of_the_host": "P6_3/m", "series": ["Local modes of O on a site of N paired with another defect, in β-Si₃N₄", "Local modes of O_N–P_Si in β-Si₃N₄, by charge", "Local modes of O_N–P_Si(0) across hosts"], "method": "Every value is calculated by DFT, and not measured, in the plane-wave PAW program VASP 6.6.1, and is in the meta-GGA r²SCAN unless it's under another method's name. The cell has 84 sites, on the lattice of r²SCAN in our DFT code, with one mean-value k-point, a cutoff of 500 eV and the PAW files N_GW_new, O_GW_new, P_GW and Si. Each run began with a rough one in PBEsol. The form and spin that it starts from were the lowest at this charge in HSE06, in a search of many sites, shapes and spins in our DFT code, on an earlier build, in which this charge is stable for some Fermi levels. That leaves out states whose carrier spreads into the host's bands. Such a search misses a lower form in about 4% of cases. r²SCAN relaxed that start, and moved the light atom (O#1) by ±0.02 Å along three axes. The other force constants began as the perfect supercell's in r²SCAN, with guessed springs for new bonds. Those that a local mode needs were then calculated, by further moves along it, until at least 95% of it lay along calculated moves. That analysis is by our own code. To compare methods, the screened hybrid HSE06 and the GGAs PBEsol and RPBE were each set to relax the defect in that cell, and to move one light atom there along its stiffest axis. All keep that one lattice. Each method's own would change its values. There is no dispersion term, spin–orbit coupling, temperature or zero-point expansion of the lattice.", "lab_check": "For modes of heavier atoms, r²SCAN passed a check against 45 measured lines in semiconductors, with none in an oxide. It found no mode for one. Its harmonic values of the rest were 2.0% off on average and 9% at worst, and its changes between defects in one host were 8% off, with the right sign in 269 of the 270 that were over 3%. HSE06 was about 2% off, and PBEsol and RPBE 3 to 4% too low. Over both H and heavier atoms, 45 isotope shifts were 4.6% off. Most of the measured lines were read in abstracts, reviews and tables, and no mode in a gap of the host's bands was among them.", "known_error": "In 95 defects in oxides, nitrides and other crystals with wide gaps, a cell of about twice this size changed local modes by 0.5% on average and 2.6% at most, but for one that relaxed otherwise. A 2×2×2 k-mesh changed those of about 120 defects by 0.2% on average and 3% at most. Harder PAW files at 950 eV changed 115 defects' modes by 0.5% on average and 7% at most. Moving every atom changed three defects' by at most 0.2%. A mode near a band's edge can count as local in one cell and not in another, and one can be missed if it's weakly localised, above all in a gap, or if it lies mostly on a displaced neighbour. Under 1,000 cm⁻¹ HSE06's values, which come from its forces, are now and then rough. ", "definitions": "A local mode here lies outside the perfect crystal's phonon bands (over 1% above their top, or in a gap and 2.5% clear of them), and has at least 30% of its kinetic energy on the light atoms and their neighbours. The defect's other atoms may have modes of their own, which are given apart, and only where they were calculated and lie over 2% above the bands. The point group is that of the atoms within about 3 Å of the defect, to 0.05 Å. Modes that it makes degenerate are given as one, at their mean, since the cell's shape and its k-points can split them, and can lower the point group too. Wavenumbers are harmonic unless they're called anharmonic, and are for each element's commonest isotope. Whether a mode shows in infrared absorption or Raman scattering isn't calculated. A light atom's force constants and own wavenumbers are with every other atom held, along its three principal axes, and aren't lines of a spectrum. Its quartiles are those of the wavenumbers among which its kinetic energy along that axis is shared once all atoms move. Inside the host's bands these are rough, since they rest mostly on the perfect crystal's force constants, and are no sharp lines. A small v is a vacancy.", "structure_in_r²SCAN": {"shape": "One P lies between the sites, with 3 N at 1.73 to 1.78 Å. One O lies on a 3-fold site of N, with 2 Si at 1.64 Å. A 4-fold site of Si is empty, 1.42 Å from the P and 1.94 Å from the O. Those two atoms are 3.34 Å apart.", "point_group": "Cs", "atoms_Å": {"O#1": "0.000 0.000 0.000", "Si#2": "1.560 0.500 0.000", "Si#3": "-1.401 0.853 0.000", "P#4": "-0.172 -3.338 0.000"}, "largest_force_left_eV/Å": 0.006}, "electrons_in_r²SCAN": {"net_spin_μB": 0, "least_gap_within_one_spin_at_the_k_point_eV": 4.24, "energies_of_other_net_spins_above_it_unrelaxed_eV": {"2 μB": 3.64}}, "top_of_the_host's_phonon_bands_in_r²SCAN": "1121 cm⁻¹, from the force constants of a perfect cell of 168 sites. Those lack the long-range field of the longest longitudinal optical waves, which may lie higher, or in a gap. Without that field a gap among the optical bands can also close, and a mode in it then isn't listed.", "local_modes": "In r²SCAN none was found about O#1, whose motion is shared among the host's own modes, or only weakly localised.", "light_atoms_in_r²SCAN": [{"atom": "O#1", "neighbours_Å": {"Si#2": 1.638, "Si#3": 1.64}, "angle_between_them_°": 131, "principal_axes": [{"axis": "-0.99 0.13 0.00", "force_constant_eV/Å²": 46.2, "own_wavenumber_cm⁻¹": 886, "quartiles_cm⁻¹": [910, 940, 1030]}, {"axis": "0.13 0.99 0.00", "force_constant_eV/Å²": 16.1, "own_wavenumber_cm⁻¹": 524, "quartiles_cm⁻¹": [300, 480, 700]}, {"axis": "0.00 0.00 1.00", "force_constant_eV/Å²": 7.58, "own_wavenumber_cm⁻¹": 359, "quartiles_cm⁻¹": [270, 330, 380]}]}], "own_wavenumber_of_O#1_along_its_stiffest_axis": {"by_method_cm⁻¹": {"r²SCAN": 886, "HSE06": 892, "PBEsol": 867, "RPBE": 865}, "methods'_range_as_%_of_their_mean": 3.1}, "bonds_by_method_Å": {"mean from O#1 to Si#2 and Si#3": {"r²SCAN": 1.639, "HSE06": 1.637, "PBEsol": 1.645, "RPBE": 1.648}}, "host_crystal": {"primitive_cell_Å": ["0.0000 0.0000 -2.9061", "3.8027 -6.5865 0.0000", "-7.6055 0.0000 0.0000"], "supercell_matrices": {"84 sites": [[2, 1, 0], [2, -1, -1], [-2, 0, -1]]}}, "run_times": ["r²SCAN relaxation, force constants and local modes, in VASP, in the small cell (84 atoms): 872 s on 16 vCPUs (AMD EPYC).", "HSE06 relaxation and displacements, in VASP, in the small cell (84 atoms): 862 s on 16 vCPUs (AMD EPYC).", "PBEsol relaxation and displacements, in VASP, in the small cell (84 atoms): 205 s on 16 vCPUs (AMD EPYC).", "RPBE relaxation and displacements, in VASP, in the small cell (84 atoms): 178 s on 16 vCPUs (AMD EPYC).", "r²SCAN single point at another spin, in VASP, in the small cell (84 atoms): 99 s on 16 vCPUs (AMD EPYC)."]}